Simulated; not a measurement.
{"formula": "InPo", "space_group": "R3m", "property": "plasma frequency and Fermi velocity", "method": {"name": "r²SCAN+rVV10", "program": "The DFT code and BoltzTraP2 26.3.1", "known_error": "In our tests on 28 metals, its plasma frequencies missed the measured ones by 13% in the median and were mostly too high, most of all in the magnets Fe and FeSn, at 1.7 and 2.6 times the measured."}, "notes": ["The remaining notes are on the crystal's structure and ground state.", "Nearly all the compounds of Po from which the hull is built are copies of like elements' compounds, so a missing competing phase is likelier than usual."], "caution": "Some of these results are doubtful; see the notes after them.", "structure": {"cell": {"a": 4.43, "c": 26.796}, "sites": [["In", "3a", 0, 0, 0], ["In", "3a", 0, 0, 0.1038], ["Po", "3a", 0, 0, 0.2796], ["Po", "3a", 0, 0, 0.491]], "relaxed_in": "r²SCAN+rVV10", "starting_structure": "a guess, made by putting other elements into another crystal's structure, with its cell estimated from like compounds, by learned potentials and a fit to DFT's volumes"}, "values": {"plasma_frequency_eV": null, "rms_fermi_velocity_1e5_m_per_s": null, "resistivity_times_mean_free_path_1e-16_ohm_m2": null}, "ground_state": {"method": "r²SCAN+rVV10", "program": "dft", "energy_above_hull_meV_per_atom": 0, "magnetic_order": "none"}, "notes_on_the_results": {"notes": ["BoltzTraP2 interpolated the bands from 9508 irreducible k-points. The sums over the Fermi surface are at 300 K, without spin–orbit coupling. The plasma frequency is Drude's, unscreened. All electrons are taken to have one mean free path λ, which isn't calculated. Correlations that make electrons heavier are left out. The figures below failed a check, so they are only a guide, and aren't given as values.", "The plasma frequency is 0.14 eV in the ab plane and 0.32 along c, with a root mean square of 0.22. The root-mean-square velocity is 5.02 × 10⁵ m/s. On their own k-mesh, these sums have 0.003 states per eV and atom at the Fermi level.", "The resistivity times λ is 15000 × 10⁻¹⁶ Ω m² in the ab plane and 2900 along c, with a harmonic mean of 6200. A product of over 999 isn't given as a value, since it is only rough, and the k-mesh's noise can make it far too low.", "With under 0.02 states per eV and atom at the Fermi level the sums are unsure, since the k-meshes may miss or misjudge such small pockets of carriers. The valence and conduction bands overlap by next to nothing, if at all, so the number of carriers depends strongly on the temperature.", "These figures aren't settled: between the two densest k-meshes that were used, the lowest, the middle and the highest plasma frequency differ by 0.02, 0.02 and 0.09 eV, and their root mean square by 24%.", "A plasma frequency under 0.2 eV may be mostly the k-mesh's noise.", "The remaining notes are on the crystal's structure and ground state.", "The ground state's bands, in r²SCAN+rVV10, touch or overlap only slightly, and that functional can close a real gap."]}, "run_times": {"this_property": ["r²SCAN+rVV10 single point with band energies, 2 runs (4 atoms, 196 k-points): 36 s (bands at 66 k-points) and 50 s (bands at 144 k-points) on 4 vCPUs (Intel Xeon).", "r²SCAN+rVV10 single point with band energies, 11 runs (4 atoms, 196 k-points): from 15 s (bands at 320 k-points) to 3.3 min (bands at 3,000 k-points) on 16 vCPUs (Intel Xeon), summing to 13 min.", "BoltzTraP2, band interpolation and Boltzmann transport, 5 runs (4 atoms, 2 bands): from 3 s (66 irreducible k-points) to 57 s (3,000 irreducible k-points) on 4 vCPUs (Intel Xeon), summing to 76 s.", "BoltzTraP2, band interpolation and Boltzmann transport (4 atoms, 2 bands, 9,508 irreducible k-points): 6.0 min on 32 vCPUs (AMD EPYC).", "Together these used 6.8 vCPU-hours."]}}